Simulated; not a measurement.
{"series": "Thermal ALD from Ni(dmap)2 and Si2H6", "what_changes": "the film or its face", "about": "These values are gathered from the members' own records, and the series may have further members that aren't given here. A pair of members is compared in the methods that have both. The methods disagree on it if two put it in opposite orders, each by more than any stated margin, and it's otherwise too close to tell if one is within that margin. Signs are counted likewise. A percentage is null where the mean size is within the margin. Agreement between methods doesn't show that they're right.", "quantities": [{"quantity": "the lowest temperature at which the precursor by itself goes on depositing its metal, or a carbide, nitride, oxide or phosphide of it, in K", "methods_and_checks": ["Our own mean-field simulations of thermal ALD on one face of the film, every 25 °C from 50 to 650 °C, with rate constants from plane-wave DFT: rev-vdW-DF2's structures and vibrations, and each functional's single points. Doses are 10 Pa of the precursor for 2 s and 100 Pa of each co-reactant for 10 s. optB88-vdW is close kin to rev-vdW-DF2, and RPBE has no dispersion, which can give a molecule a false barrier to landing. The model has only the film's own surface and buries free carbon only where a quantity says so, so it can miss the decomposition that ends a real window. It assumes that by-products never return, so that an uphill cycle can run, that a dose of Si or B limits itself, and that just one layer of a compound film can react in a cycle, and mixes freely. It also assumes that H and a co-reactant's own species don't crowd the precursor's, though in DFT's layers they do. Many windows rest on that, so a note gives rev-vdW-DF2's value with shared crowding where it differs. Each cycle has its own list of steps, whose choice can change a carbon-bearing precursor's growth hundreds of times, and decide whether there is any. A full layer can jam, since a step's products need their whole size in it, which can give a false lack of growth. Growth can be very sensitive to those sizes: making one residue 7% smaller cut one cycle's a hundredfold, and giving fragments that differ only in H their own sizes, in place of one, moved some onsets by over 200 K, in several functionals alike. Growth counts as the film's where it's near its composition, the precursor doesn't go on depositing with its residues, and no one foreign solid stays favoured, with over one atom a nm² of its foreign elements on the face, through all the doses (in unlimited growth, the precursor's) of the last cycle, or of most of the last ones where they swing. One usually is after some dose, so a real film may be impure. Growth doesn't count as self-limited where a longer dose of the precursor, or of a co-reactant with Al or Zn, was found to raise the deposit steeply, to several layers. All four functionals put every checked deposition from a halide, a carbonyl or RuO4 too far uphill, by about half of its enthalpy's mean size, so a lack of growth, or etching, may be false even where they agree. This model missed our pass mark against published processes (70% of each outcome right, and temperatures within 50 K, better than guessing their median and 75% in order). So did an earlier version, whose cases guided its changes. It ran at its own doses, on flat faces, and is fitted to no case, but wasn't built blind to any. Growth counted, self-limited or not, at any temperature that the paper tried, unless one foreign solid stayed favoured. The figures are rev-vdW-DF2's. Its new cases are too few for a pass. Of 6 processes that grew the metal, it grew it in 3, but all of those are just old cases with one more dose. In 6 that grew an oxide or a nitride, it grew no metal, but nothing else either. For 7 precursors, its temperatures of decomposition were a mean 219 K from the published ones (42% of the absolute temperature; +162 K with its sign), or 120 K (23%; +40 K) if their carbon can become graphite, against 85 K for guessing their median. Many of the published ones are only upper bounds, and one is disputed. On the old cases, which are no test of the changes, it grew the metal in 19 of the 24 that did (RPBE in 4, and rev-vdW-DF2 in 2 if every adsorbate crowds every other), and wrongly in 3 of the 11 that didn't. It was off by 78 K (16%; +58 K) in 18 lowest reported temperatures of growth, against 47 K for guessing, and by 267 K (50%; +255 K) in 8 of decomposition, or 126 K (24%; +37 K) with graphite, against 86 K. Temperatures outside 50 to 650 °C count as those ends, and without graphite 9 of the 15 precursors didn't decompose below 650 °C. Most of the processes that grew the metal burn the ligands of Ru, Rh or Ir, and none confirms the model's growth from a chloride, or of a silicide or an aluminide. The model also missed our pass mark on published processes for Co, Cu, Ni, Pt, W and four nitrides, with no silicide or aluminide among them. They were listed beforehand, but the model was then changed after runs on closely related cycles, and a few weren't calculated. In rev-vdW-DF2 it grew the metal in 13 of 15 that did (7 if every adsorbate crowds every other, and 4 in RPBE), though two of those were only a Cu precursor's own decomposition. The count stayed at 13 until more of nitrogen's steps were added, which made it 14, but that came after these results had been seen, so the gain is no test. It grew the metal in just 2 of 12 more that had been set aside as poorer tests. It grew a conducting nitride in 2 of 10 that did, and only from 450 °C. Of 28 that gave an oxide, another nitride or nothing, it wrongly grew the conductor in 11 (4 with that crowding), and nothing in 14. With O₂ or O₃ as the only co-reactant, all 12 processes of Co, Cu, Ni and W really gave oxides, but it gave the metal in 7. It was off by a mean 122 K (23% of the absolute temperature; +89 K with its sign) in 11 lowest reported temperatures of growth, most of all on the nitrides, against 79 K for guessing their median. In 11 temperatures of decomposition, many only bounds and none on Cu or Ni, it was off by 264 K (51%; +264 K), or 135 K (26%; +84 K) with graphite, against 66 K. Those figures count as 650 °C the 2 that didn't grow below that, and the 7 that didn't decompose (1 with graphite)."], "members": [{"member": "Ni(111)", "note": "No temperature can be given in r²SCAN+rVV10 and RPBE. With shared crowding, 473 K. With no Hubbard U, rev-vdW-DF2 forms NiO from its elements with a static energy of -1.50 eV, 40% less in size than r²SCAN+rVV10's -2.51, so it may miss an oxide. The precursor's carbon has no sink in the model's main runs, so any that stays shuts the face, and limits the growth by assumption. A lack of deposition by the precursor alone, or a window's upper end, is therefore no sign that it's stable. In the other limit, if its carbon can also become graphite with no barrier, which may be too easy, the precursor alone first goes on depositing at 150 °C in rev-vdW-DF2. Only bare C atoms and chains become graphite, so any other fragments can jam the face, and delay that by over 100 K.", "rev-vdW-DF2": 448.0, "optB88-vdW": 448.0}, {"member": "NiSi(010)", "note": "Any metal from the precursor by itself grows at this compound face's rates, though it would soon cover the face, so such growth may be false. As the precursor lands, a ligand already lets go of much of its hold on the metal, so its binding includes that, and its first barriers aren't those of the whole molecule. Whether a search finds such a form is partly chance, and can make similar precursors' binding differ by over 2 eV. The precursor's carbon has no sink in the model's main runs, so any that stays shuts the face, and limits the growth by assumption. A lack of deposition by the precursor alone, or a window's upper end, is therefore no sign that it's stable. In the other limit, if its carbon can also become graphite with no barrier, which may be too easy, the precursor alone first goes on depositing at 200 °C in rev-vdW-DF2. Only bare C atoms and chains become graphite, so any other fragments can jam the face, and delay that by over 100 K. Near or below the simulated amounts of Ni* and O*, DFT's layers rebuild the face or react, so their saturation is unsure, and a real face may go on reacting.", "rev-vdW-DF2": 473.0, "r²SCAN+rVV10": 498.0, "optB88-vdW": 473.0, "RPBE": 498.0}, {"member": "NiSi(111)", "note": "No temperature can be given in rev-vdW-DF2, r²SCAN+rVV10, optB88-vdW and RPBE. As the precursor lands, a ligand already lets go of much of its hold on the metal, so its binding includes that, and its first barriers aren't those of the whole molecule. Whether a search finds such a form is partly chance, and can make similar precursors' binding differ by over 2 eV. The precursor's carbon has no sink in the model's main runs, so any that stays shuts the face, and limits the growth by assumption. A lack of deposition by the precursor alone, or a window's upper end, is therefore no sign that it's stable. In the other limit, if its carbon can also become graphite with no barrier, which may be too easy, the precursor alone still stops up to 650 °C in rev-vdW-DF2. Other residues, or fragments that don't reach bare C, can still shut the face, so that is no sign of stability either. Near or below the simulated amounts of O*, DFT's layers rebuild the face or react, so their saturation is unsure, and a real face may go on reacting."}, {"member": "NiSi₂(111)", "note": "No temperature can be given in RPBE. With shared crowding, none. Any metal from the precursor by itself grows at this compound face's rates, though it would soon cover the face, so such growth may be false. The precursor's carbon has no sink in the model's main runs, so any that stays shuts the face, and limits the growth by assumption. A lack of deposition by the precursor alone, or a window's upper end, is therefore no sign that it's stable. In the other limit, if its carbon can also become graphite with no barrier, which may be too easy, the precursor alone still stops up to 650 °C in rev-vdW-DF2. Other residues, or fragments that don't reach bare C, can still shut the face, so that is no sign of stability either. Near or below the simulated amounts of O*, DFT's layers rebuild the face or react, so their saturation is unsure, and a real face may go on reacting.", "rev-vdW-DF2": 823.0, "r²SCAN+rVV10": 898.0, "optB88-vdW": 848.0}, {"member": "δ-Ni₂Si(100)", "note": "No temperature can be given in RPBE. With shared crowding, 323 K. Any metal from the precursor by itself grows at this compound face's rates, though it would soon cover the face, so such growth may be false. The precursor's carbon has no sink in the model's main runs, so any that stays shuts the face, and limits the growth by assumption. A lack of deposition by the precursor alone, or a window's upper end, is therefore no sign that it's stable. In the other limit, if its carbon can also become graphite with no barrier, which may be too easy, the precursor alone first goes on depositing at 425 °C in rev-vdW-DF2. Only bare C atoms and chains become graphite, so any other fragments can jam the face, and delay that by over 100 K.", "rev-vdW-DF2": 698.0, "r²SCAN+rVV10": 748.0, "optB88-vdW": 723.0}], "agreement": {"margin": 25.0, "all methods but RPBE": {"on_each_member's_sign": {"agree": 4, "disagree": 0}, "on_each_pair's_order": {"agree": 5, "disagree": 0, "too_close_to_tell": 1}}, "all methods": {"on_each_member's_sign": {"agree": 4, "disagree": 0}, "on_each_pair's_order": {"agree": 5, "disagree": 0, "too_close_to_tell": 1}}, "optB88-vdW against rev-vdW-DF2": {"on_each_member's_sign": {"agree": 4, "disagree": 0}, "on_each_pair's_order": {"agree": 5, "disagree": 0, "too_close_to_tell": 1}, "mean_difference": 12.5, "mean_absolute_difference_as_percent_of_the_mean_size": 2.0, "mean_absolute_difference_in_changes_between_members_as_percent_of_their_mean_size": 7.4}, "r²SCAN+rVV10 against rev-vdW-DF2": {"on_each_member's_sign": {"agree": 3, "disagree": 0}, "on_each_pair's_order": {"agree": 3, "disagree": 0}, "mean_difference": 50.0, "mean_absolute_difference_as_percent_of_the_mean_size": 7.5, "mean_absolute_difference_in_changes_between_members_as_percent_of_their_mean_size": 14.3}}}, {"quantity": "the lowest temperature at which one dose of the precursor by itself leaves a C atom a nm² in broken ligands, in K", "methods_and_checks": ["Our own mean-field simulations of thermal ALD on one face of the film, every 25 °C from 50 to 650 °C, with rate constants from plane-wave DFT: rev-vdW-DF2's structures and vibrations, and each functional's single points. Doses are 10 Pa of the precursor for 2 s and 100 Pa of each co-reactant for 10 s. optB88-vdW is close kin to rev-vdW-DF2, and RPBE has no dispersion, which can give a molecule a false barrier to landing. The model has only the film's own surface and buries free carbon only where a quantity says so, so it can miss the decomposition that ends a real window. It assumes that by-products never return, so that an uphill cycle can run, that a dose of Si or B limits itself, and that just one layer of a compound film can react in a cycle, and mixes freely. It also assumes that H and a co-reactant's own species don't crowd the precursor's, though in DFT's layers they do. Many windows rest on that, so a note gives rev-vdW-DF2's value with shared crowding where it differs. Each cycle has its own list of steps, whose choice can change a carbon-bearing precursor's growth hundreds of times, and decide whether there is any. A full layer can jam, since a step's products need their whole size in it, which can give a false lack of growth. Growth can be very sensitive to those sizes: making one residue 7% smaller cut one cycle's a hundredfold, and giving fragments that differ only in H their own sizes, in place of one, moved some onsets by over 200 K, in several functionals alike. Growth counts as the film's where it's near its composition, the precursor doesn't go on depositing with its residues, and no one foreign solid stays favoured, with over one atom a nm² of its foreign elements on the face, through all the doses (in unlimited growth, the precursor's) of the last cycle, or of most of the last ones where they swing. One usually is after some dose, so a real film may be impure. Growth doesn't count as self-limited where a longer dose of the precursor, or of a co-reactant with Al or Zn, was found to raise the deposit steeply, to several layers. All four functionals put every checked deposition from a halide, a carbonyl or RuO4 too far uphill, by about half of its enthalpy's mean size, so a lack of growth, or etching, may be false even where they agree. This model missed our pass mark against published processes (70% of each outcome right, and temperatures within 50 K, better than guessing their median and 75% in order). So did an earlier version, whose cases guided its changes. It ran at its own doses, on flat faces, and is fitted to no case, but wasn't built blind to any. Growth counted, self-limited or not, at any temperature that the paper tried, unless one foreign solid stayed favoured. The figures are rev-vdW-DF2's. Its new cases are too few for a pass. Of 6 processes that grew the metal, it grew it in 3, but all of those are just old cases with one more dose. In 6 that grew an oxide or a nitride, it grew no metal, but nothing else either. For 7 precursors, its temperatures of decomposition were a mean 219 K from the published ones (42% of the absolute temperature; +162 K with its sign), or 120 K (23%; +40 K) if their carbon can become graphite, against 85 K for guessing their median. Many of the published ones are only upper bounds, and one is disputed. On the old cases, which are no test of the changes, it grew the metal in 19 of the 24 that did (RPBE in 4, and rev-vdW-DF2 in 2 if every adsorbate crowds every other), and wrongly in 3 of the 11 that didn't. It was off by 78 K (16%; +58 K) in 18 lowest reported temperatures of growth, against 47 K for guessing, and by 267 K (50%; +255 K) in 8 of decomposition, or 126 K (24%; +37 K) with graphite, against 86 K. Temperatures outside 50 to 650 °C count as those ends, and without graphite 9 of the 15 precursors didn't decompose below 650 °C. Most of the processes that grew the metal burn the ligands of Ru, Rh or Ir, and none confirms the model's growth from a chloride, or of a silicide or an aluminide. The model also missed our pass mark on published processes for Co, Cu, Ni, Pt, W and four nitrides, with no silicide or aluminide among them. They were listed beforehand, but the model was then changed after runs on closely related cycles, and a few weren't calculated. In rev-vdW-DF2 it grew the metal in 13 of 15 that did (7 if every adsorbate crowds every other, and 4 in RPBE), though two of those were only a Cu precursor's own decomposition. The count stayed at 13 until more of nitrogen's steps were added, which made it 14, but that came after these results had been seen, so the gain is no test. It grew the metal in just 2 of 12 more that had been set aside as poorer tests. It grew a conducting nitride in 2 of 10 that did, and only from 450 °C. Of 28 that gave an oxide, another nitride or nothing, it wrongly grew the conductor in 11 (4 with that crowding), and nothing in 14. With O₂ or O₃ as the only co-reactant, all 12 processes of Co, Cu, Ni and W really gave oxides, but it gave the metal in 7. It was off by a mean 122 K (23% of the absolute temperature; +89 K with its sign) in 11 lowest reported temperatures of growth, most of all on the nitrides, against 79 K for guessing their median. In 11 temperatures of decomposition, many only bounds and none on Cu or Ni, it was off by 264 K (51%; +264 K), or 135 K (26%; +84 K) with graphite, against 66 K. Those figures count as 650 °C the 2 that didn't grow below that, and the 7 that didn't decompose (1 with graphite)."], "members": [{"member": "Ni(111)", "note": "None up to 923 K in RPBE. Perhaps lower in rev-vdW-DF2, r²SCAN+rVV10 and optB88-vdW. With no Hubbard U, rev-vdW-DF2 forms NiO from its elements with a static energy of -1.50 eV, 40% less in size than r²SCAN+rVV10's -2.51, so it may miss an oxide. The precursor's carbon has no sink in the model's main runs, so any that stays shuts the face, and limits the growth by assumption. A lack of deposition by the precursor alone, or a window's upper end, is therefore no sign that it's stable. In the other limit, if its carbon can also become graphite with no barrier, which may be too easy, the precursor alone first goes on depositing at 150 °C in rev-vdW-DF2. Only bare C atoms and chains become graphite, so any other fragments can jam the face, and delay that by over 100 K.", "rev-vdW-DF2": 323.0, "r²SCAN+rVV10": 323.0, "optB88-vdW": 323.0}, {"member": "NiSi(010)", "note": "Perhaps lower in rev-vdW-DF2, r²SCAN+rVV10, optB88-vdW and RPBE. With shared crowding, 398 K. Any metal from the precursor by itself grows at this compound face's rates, though it would soon cover the face, so such growth may be false. As the precursor lands, a ligand already lets go of much of its hold on the metal, so its binding includes that, and its first barriers aren't those of the whole molecule. Whether a search finds such a form is partly chance, and can make similar precursors' binding differ by over 2 eV. The precursor's carbon has no sink in the model's main runs, so any that stays shuts the face, and limits the growth by assumption. A lack of deposition by the precursor alone, or a window's upper end, is therefore no sign that it's stable. In the other limit, if its carbon can also become graphite with no barrier, which may be too easy, the precursor alone first goes on depositing at 200 °C in rev-vdW-DF2. Only bare C atoms and chains become graphite, so any other fragments can jam the face, and delay that by over 100 K. Near or below the simulated amounts of Ni* and O*, DFT's layers rebuild the face or react, so their saturation is unsure, and a real face may go on reacting.", "rev-vdW-DF2": 323.0, "r²SCAN+rVV10": 323.0, "optB88-vdW": 323.0, "RPBE": 323.0}, {"member": "NiSi(111)", "note": "Perhaps lower in rev-vdW-DF2, r²SCAN+rVV10 and optB88-vdW. With shared crowding, 448 K. As the precursor lands, a ligand already lets go of much of its hold on the metal, so its binding includes that, and its first barriers aren't those of the whole molecule. Whether a search finds such a form is partly chance, and can make similar precursors' binding differ by over 2 eV. The precursor's carbon has no sink in the model's main runs, so any that stays shuts the face, and limits the growth by assumption. A lack of deposition by the precursor alone, or a window's upper end, is therefore no sign that it's stable. In the other limit, if its carbon can also become graphite with no barrier, which may be too easy, the precursor alone still stops up to 650 °C in rev-vdW-DF2. Other residues, or fragments that don't reach bare C, can still shut the face, so that is no sign of stability either. Near or below the simulated amounts of O*, DFT's layers rebuild the face or react, so their saturation is unsure, and a real face may go on reacting.", "rev-vdW-DF2": 323.0, "r²SCAN+rVV10": 323.0, "optB88-vdW": 323.0}, {"member": "NiSi₂(111)", "note": "None up to 923 K in RPBE. Perhaps lower in rev-vdW-DF2, r²SCAN+rVV10 and optB88-vdW. With shared crowding, 473 K. Any metal from the precursor by itself grows at this compound face's rates, though it would soon cover the face, so such growth may be false. The precursor's carbon has no sink in the model's main runs, so any that stays shuts the face, and limits the growth by assumption. A lack of deposition by the precursor alone, or a window's upper end, is therefore no sign that it's stable. In the other limit, if its carbon can also become graphite with no barrier, which may be too easy, the precursor alone still stops up to 650 °C in rev-vdW-DF2. Other residues, or fragments that don't reach bare C, can still shut the face, so that is no sign of stability either. Near or below the simulated amounts of O*, DFT's layers rebuild the face or react, so their saturation is unsure, and a real face may go on reacting.", "rev-vdW-DF2": 323.0, "r²SCAN+rVV10": 323.0, "optB88-vdW": 323.0}, {"member": "δ-Ni₂Si(100)", "note": "None up to 923 K in RPBE. Perhaps lower in rev-vdW-DF2, r²SCAN+rVV10 and optB88-vdW. With shared crowding, 373 K. Any metal from the precursor by itself grows at this compound face's rates, though it would soon cover the face, so such growth may be false. The precursor's carbon has no sink in the model's main runs, so any that stays shuts the face, and limits the growth by assumption. A lack of deposition by the precursor alone, or a window's upper end, is therefore no sign that it's stable. In the other limit, if its carbon can also become graphite with no barrier, which may be too easy, the precursor alone first goes on depositing at 425 °C in rev-vdW-DF2. Only bare C atoms and chains become graphite, so any other fragments can jam the face, and delay that by over 100 K.", "rev-vdW-DF2": 323.0, "r²SCAN+rVV10": 323.0, "optB88-vdW": 323.0}]}, {"quantity": "the lowest temperature at which the precursor by itself goes on depositing if its carbon can also become graphite with no barrier, in K", "methods_and_checks": ["Our own mean-field simulations of thermal ALD on one face of the film, every 25 °C from 50 to 650 °C, with rate constants from plane-wave DFT: rev-vdW-DF2's structures and vibrations, and each functional's single points. Doses are 10 Pa of the precursor for 2 s and 100 Pa of each co-reactant for 10 s. optB88-vdW is close kin to rev-vdW-DF2, and RPBE has no dispersion, which can give a molecule a false barrier to landing. The model has only the film's own surface and buries free carbon only where a quantity says so, so it can miss the decomposition that ends a real window. It assumes that by-products never return, so that an uphill cycle can run, that a dose of Si or B limits itself, and that just one layer of a compound film can react in a cycle, and mixes freely. It also assumes that H and a co-reactant's own species don't crowd the precursor's, though in DFT's layers they do. Many windows rest on that, so a note gives rev-vdW-DF2's value with shared crowding where it differs. Each cycle has its own list of steps, whose choice can change a carbon-bearing precursor's growth hundreds of times, and decide whether there is any. A full layer can jam, since a step's products need their whole size in it, which can give a false lack of growth. Growth can be very sensitive to those sizes: making one residue 7% smaller cut one cycle's a hundredfold, and giving fragments that differ only in H their own sizes, in place of one, moved some onsets by over 200 K, in several functionals alike. Growth counts as the film's where it's near its composition, the precursor doesn't go on depositing with its residues, and no one foreign solid stays favoured, with over one atom a nm² of its foreign elements on the face, through all the doses (in unlimited growth, the precursor's) of the last cycle, or of most of the last ones where they swing. One usually is after some dose, so a real film may be impure. Growth doesn't count as self-limited where a longer dose of the precursor, or of a co-reactant with Al or Zn, was found to raise the deposit steeply, to several layers. All four functionals put every checked deposition from a halide, a carbonyl or RuO4 too far uphill, by about half of its enthalpy's mean size, so a lack of growth, or etching, may be false even where they agree. This model missed our pass mark against published processes (70% of each outcome right, and temperatures within 50 K, better than guessing their median and 75% in order). So did an earlier version, whose cases guided its changes. It ran at its own doses, on flat faces, and is fitted to no case, but wasn't built blind to any. Growth counted, self-limited or not, at any temperature that the paper tried, unless one foreign solid stayed favoured. The figures are rev-vdW-DF2's. Its new cases are too few for a pass. Of 6 processes that grew the metal, it grew it in 3, but all of those are just old cases with one more dose. In 6 that grew an oxide or a nitride, it grew no metal, but nothing else either. For 7 precursors, its temperatures of decomposition were a mean 219 K from the published ones (42% of the absolute temperature; +162 K with its sign), or 120 K (23%; +40 K) if their carbon can become graphite, against 85 K for guessing their median. Many of the published ones are only upper bounds, and one is disputed. On the old cases, which are no test of the changes, it grew the metal in 19 of the 24 that did (RPBE in 4, and rev-vdW-DF2 in 2 if every adsorbate crowds every other), and wrongly in 3 of the 11 that didn't. It was off by 78 K (16%; +58 K) in 18 lowest reported temperatures of growth, against 47 K for guessing, and by 267 K (50%; +255 K) in 8 of decomposition, or 126 K (24%; +37 K) with graphite, against 86 K. Temperatures outside 50 to 650 °C count as those ends, and without graphite 9 of the 15 precursors didn't decompose below 650 °C. Most of the processes that grew the metal burn the ligands of Ru, Rh or Ir, and none confirms the model's growth from a chloride, or of a silicide or an aluminide. The model also missed our pass mark on published processes for Co, Cu, Ni, Pt, W and four nitrides, with no silicide or aluminide among them. They were listed beforehand, but the model was then changed after runs on closely related cycles, and a few weren't calculated. In rev-vdW-DF2 it grew the metal in 13 of 15 that did (7 if every adsorbate crowds every other, and 4 in RPBE), though two of those were only a Cu precursor's own decomposition. The count stayed at 13 until more of nitrogen's steps were added, which made it 14, but that came after these results had been seen, so the gain is no test. It grew the metal in just 2 of 12 more that had been set aside as poorer tests. It grew a conducting nitride in 2 of 10 that did, and only from 450 °C. Of 28 that gave an oxide, another nitride or nothing, it wrongly grew the conductor in 11 (4 with that crowding), and nothing in 14. With O₂ or O₃ as the only co-reactant, all 12 processes of Co, Cu, Ni and W really gave oxides, but it gave the metal in 7. It was off by a mean 122 K (23% of the absolute temperature; +89 K with its sign) in 11 lowest reported temperatures of growth, most of all on the nitrides, against 79 K for guessing their median. In 11 temperatures of decomposition, many only bounds and none on Cu or Ni, it was off by 264 K (51%; +264 K), or 135 K (26%; +84 K) with graphite, against 66 K. Those figures count as 650 °C the 2 that didn't grow below that, and the 7 that didn't decompose (1 with graphite)."], "members": [{"member": "Ni(111)", "note": "No temperature can be given in RPBE. With shared crowding, 448 K. With no Hubbard U, rev-vdW-DF2 forms NiO from its elements with a static energy of -1.50 eV, 40% less in size than r²SCAN+rVV10's -2.51, so it may miss an oxide. The precursor's carbon has no sink in the model's main runs, so any that stays shuts the face, and limits the growth by assumption. A lack of deposition by the precursor alone, or a window's upper end, is therefore no sign that it's stable. In the other limit, if its carbon can also become graphite with no barrier, which may be too easy, the precursor alone first goes on depositing at 150 °C in rev-vdW-DF2. Only bare C atoms and chains become graphite, so any other fragments can jam the face, and delay that by over 100 K.", "rev-vdW-DF2": 423.0, "r²SCAN+rVV10": 448.0, "optB88-vdW": 423.0}, {"member": "NiSi(010)", "note": "Any metal from the precursor by itself grows at this compound face's rates, though it would soon cover the face, so such growth may be false. As the precursor lands, a ligand already lets go of much of its hold on the metal, so its binding includes that, and its first barriers aren't those of the whole molecule. Whether a search finds such a form is partly chance, and can make similar precursors' binding differ by over 2 eV. The precursor's carbon has no sink in the model's main runs, so any that stays shuts the face, and limits the growth by assumption. A lack of deposition by the precursor alone, or a window's upper end, is therefore no sign that it's stable. In the other limit, if its carbon can also become graphite with no barrier, which may be too easy, the precursor alone first goes on depositing at 200 °C in rev-vdW-DF2. Only bare C atoms and chains become graphite, so any other fragments can jam the face, and delay that by over 100 K. Near or below the simulated amounts of Ni* and O*, DFT's layers rebuild the face or react, so their saturation is unsure, and a real face may go on reacting.", "rev-vdW-DF2": 473.0, "r²SCAN+rVV10": 498.0, "optB88-vdW": 473.0, "RPBE": 498.0}, {"member": "NiSi(111)", "note": "No temperature can be given in rev-vdW-DF2, r²SCAN+rVV10, optB88-vdW and RPBE. As the precursor lands, a ligand already lets go of much of its hold on the metal, so its binding includes that, and its first barriers aren't those of the whole molecule. Whether a search finds such a form is partly chance, and can make similar precursors' binding differ by over 2 eV. The precursor's carbon has no sink in the model's main runs, so any that stays shuts the face, and limits the growth by assumption. A lack of deposition by the precursor alone, or a window's upper end, is therefore no sign that it's stable. In the other limit, if its carbon can also become graphite with no barrier, which may be too easy, the precursor alone still stops up to 650 °C in rev-vdW-DF2. Other residues, or fragments that don't reach bare C, can still shut the face, so that is no sign of stability either. Near or below the simulated amounts of O*, DFT's layers rebuild the face or react, so their saturation is unsure, and a real face may go on reacting."}, {"member": "NiSi₂(111)", "note": "No temperature can be given in rev-vdW-DF2, r²SCAN+rVV10, optB88-vdW and RPBE. Any metal from the precursor by itself grows at this compound face's rates, though it would soon cover the face, so such growth may be false. The precursor's carbon has no sink in the model's main runs, so any that stays shuts the face, and limits the growth by assumption. A lack of deposition by the precursor alone, or a window's upper end, is therefore no sign that it's stable. In the other limit, if its carbon can also become graphite with no barrier, which may be too easy, the precursor alone still stops up to 650 °C in rev-vdW-DF2. Other residues, or fragments that don't reach bare C, can still shut the face, so that is no sign of stability either. Near or below the simulated amounts of O*, DFT's layers rebuild the face or react, so their saturation is unsure, and a real face may go on reacting."}, {"member": "δ-Ni₂Si(100)", "note": "With shared crowding, 323 K. Any metal from the precursor by itself grows at this compound face's rates, though it would soon cover the face, so such growth may be false. The precursor's carbon has no sink in the model's main runs, so any that stays shuts the face, and limits the growth by assumption. A lack of deposition by the precursor alone, or a window's upper end, is therefore no sign that it's stable. In the other limit, if its carbon can also become graphite with no barrier, which may be too easy, the precursor alone first goes on depositing at 425 °C in rev-vdW-DF2. Only bare C atoms and chains become graphite, so any other fragments can jam the face, and delay that by over 100 K.", "rev-vdW-DF2": 698.0, "r²SCAN+rVV10": 748.0, "optB88-vdW": 698.0, "RPBE": 923.0}], "agreement": {"margin": 25.0, "all methods but RPBE": {"on_each_member's_sign": {"agree": 3, "disagree": 0}, "on_each_pair's_order": {"agree": 3, "disagree": 0}}, "all methods": {"on_each_member's_sign": {"agree": 3, "disagree": 0}, "on_each_pair's_order": {"agree": 3, "disagree": 0}}, "r²SCAN+rVV10 against rev-vdW-DF2": {"on_each_member's_sign": {"agree": 3, "disagree": 0}, "on_each_pair's_order": {"agree": 3, "disagree": 0}, "mean_difference": 33.3, "mean_absolute_difference_as_percent_of_the_mean_size": 6.3, "mean_absolute_difference_in_changes_between_members_as_percent_of_their_mean_size": 9.1}, "optB88-vdW against rev-vdW-DF2": {"on_each_member's_sign": {"agree": 3, "disagree": 0}, "on_each_pair's_order": {"agree": 3, "disagree": 0}, "mean_difference": 0.0, "mean_absolute_difference_as_percent_of_the_mean_size": 0.0, "mean_absolute_difference_in_changes_between_members_as_percent_of_their_mean_size": 0.0}, "RPBE against rev-vdW-DF2": {"on_each_member's_sign": {"agree": 2, "disagree": 0}, "on_each_pair's_order": {"agree": 1, "disagree": 0}, "mean_difference": 125.0, "mean_absolute_difference_as_percent_of_the_mean_size": 21.3, "mean_absolute_difference_in_changes_between_members_as_percent_of_their_mean_size": 88.9}}}, {"quantity": "the width of the film's window of self-limited growth up to 400 °C, in K (25 for each temperature in it)", "methods_and_checks": ["Our own mean-field simulations of thermal ALD on one face of the film, every 25 °C from 50 to 650 °C, with rate constants from plane-wave DFT: rev-vdW-DF2's structures and vibrations, and each functional's single points. Doses are 10 Pa of the precursor for 2 s and 100 Pa of each co-reactant for 10 s. optB88-vdW is close kin to rev-vdW-DF2, and RPBE has no dispersion, which can give a molecule a false barrier to landing. The model has only the film's own surface and buries free carbon only where a quantity says so, so it can miss the decomposition that ends a real window. It assumes that by-products never return, so that an uphill cycle can run, that a dose of Si or B limits itself, and that just one layer of a compound film can react in a cycle, and mixes freely. It also assumes that H and a co-reactant's own species don't crowd the precursor's, though in DFT's layers they do. Many windows rest on that, so a note gives rev-vdW-DF2's value with shared crowding where it differs. Each cycle has its own list of steps, whose choice can change a carbon-bearing precursor's growth hundreds of times, and decide whether there is any. A full layer can jam, since a step's products need their whole size in it, which can give a false lack of growth. Growth can be very sensitive to those sizes: making one residue 7% smaller cut one cycle's a hundredfold, and giving fragments that differ only in H their own sizes, in place of one, moved some onsets by over 200 K, in several functionals alike. Growth counts as the film's where it's near its composition, the precursor doesn't go on depositing with its residues, and no one foreign solid stays favoured, with over one atom a nm² of its foreign elements on the face, through all the doses (in unlimited growth, the precursor's) of the last cycle, or of most of the last ones where they swing. One usually is after some dose, so a real film may be impure. Growth doesn't count as self-limited where a longer dose of the precursor, or of a co-reactant with Al or Zn, was found to raise the deposit steeply, to several layers. All four functionals put every checked deposition from a halide, a carbonyl or RuO4 too far uphill, by about half of its enthalpy's mean size, so a lack of growth, or etching, may be false even where they agree. This model missed our pass mark against published processes (70% of each outcome right, and temperatures within 50 K, better than guessing their median and 75% in order). So did an earlier version, whose cases guided its changes. It ran at its own doses, on flat faces, and is fitted to no case, but wasn't built blind to any. Growth counted, self-limited or not, at any temperature that the paper tried, unless one foreign solid stayed favoured. The figures are rev-vdW-DF2's. Its new cases are too few for a pass. Of 6 processes that grew the metal, it grew it in 3, but all of those are just old cases with one more dose. In 6 that grew an oxide or a nitride, it grew no metal, but nothing else either. For 7 precursors, its temperatures of decomposition were a mean 219 K from the published ones (42% of the absolute temperature; +162 K with its sign), or 120 K (23%; +40 K) if their carbon can become graphite, against 85 K for guessing their median. Many of the published ones are only upper bounds, and one is disputed. On the old cases, which are no test of the changes, it grew the metal in 19 of the 24 that did (RPBE in 4, and rev-vdW-DF2 in 2 if every adsorbate crowds every other), and wrongly in 3 of the 11 that didn't. It was off by 78 K (16%; +58 K) in 18 lowest reported temperatures of growth, against 47 K for guessing, and by 267 K (50%; +255 K) in 8 of decomposition, or 126 K (24%; +37 K) with graphite, against 86 K. Temperatures outside 50 to 650 °C count as those ends, and without graphite 9 of the 15 precursors didn't decompose below 650 °C. Most of the processes that grew the metal burn the ligands of Ru, Rh or Ir, and none confirms the model's growth from a chloride, or of a silicide or an aluminide. The model also missed our pass mark on published processes for Co, Cu, Ni, Pt, W and four nitrides, with no silicide or aluminide among them. They were listed beforehand, but the model was then changed after runs on closely related cycles, and a few weren't calculated. In rev-vdW-DF2 it grew the metal in 13 of 15 that did (7 if every adsorbate crowds every other, and 4 in RPBE), though two of those were only a Cu precursor's own decomposition. The count stayed at 13 until more of nitrogen's steps were added, which made it 14, but that came after these results had been seen, so the gain is no test. It grew the metal in just 2 of 12 more that had been set aside as poorer tests. It grew a conducting nitride in 2 of 10 that did, and only from 450 °C. Of 28 that gave an oxide, another nitride or nothing, it wrongly grew the conductor in 11 (4 with that crowding), and nothing in 14. With O₂ or O₃ as the only co-reactant, all 12 processes of Co, Cu, Ni and W really gave oxides, but it gave the metal in 7. It was off by a mean 122 K (23% of the absolute temperature; +89 K with its sign) in 11 lowest reported temperatures of growth, most of all on the nitrides, against 79 K for guessing their median. In 11 temperatures of decomposition, many only bounds and none on Cu or Ni, it was off by 264 K (51%; +264 K), or 135 K (26%; +84 K) with graphite, against 66 K. Those figures count as 650 °C the 2 that didn't grow below that, and the 7 that didn't decompose (1 with graphite)."], "members": [{"member": "Ni(111)", "note": "With no Hubbard U, rev-vdW-DF2 forms NiO from its elements with a static energy of -1.50 eV, 40% less in size than r²SCAN+rVV10's -2.51, so it may miss an oxide. The precursor's carbon has no sink in the model's main runs, so any that stays shuts the face, and limits the growth by assumption. A lack of deposition by the precursor alone, or a window's upper end, is therefore no sign that it's stable. In the other limit, if its carbon can also become graphite with no barrier, which may be too easy, the precursor alone first goes on depositing at 150 °C in rev-vdW-DF2. Only bare C atoms and chains become graphite, so any other fragments can jam the face, and delay that by over 100 K.", "rev-vdW-DF2": 0.0, "r²SCAN+rVV10": 0.0, "optB88-vdW": 0.0, "RPBE": 0.0}, {"member": "NiSi(010)", "note": "At 525 °C in RPBE the deposit's ratio of Si to Ni is over an eighth off 1, so some or all of it is another silicide or the metal, though it counts as NiSi. Any metal from the precursor by itself grows at this compound face's rates, though it would soon cover the face, so such growth may be false. As the precursor lands, a ligand already lets go of much of its hold on the metal, so its binding includes that, and its first barriers aren't those of the whole molecule. Whether a search finds such a form is partly chance, and can make similar precursors' binding differ by over 2 eV. The precursor's carbon has no sink in the model's main runs, so any that stays shuts the face, and limits the growth by assumption. A lack of deposition by the precursor alone, or a window's upper end, is therefore no sign that it's stable. In the other limit, if its carbon can also become graphite with no barrier, which may be too easy, the precursor alone first goes on depositing at 200 °C in rev-vdW-DF2. Only bare C atoms and chains become graphite, so any other fragments can jam the face, and delay that by over 100 K. In rev-vdW-DF2 at 50 to 350 °C a dose converts or removes nearly all of the main solid in the one layer within reach, so with a deeper reach it might go on. Near or below the simulated amounts of Ni* and O*, DFT's layers rebuild the face or react, so their saturation is unsure, and a real face may go on reacting.", "rev-vdW-DF2": 0.0, "r²SCAN+rVV10": 0.0, "optB88-vdW": 0.0, "RPBE": 0.0}, {"member": "NiSi(111)", "note": "As the precursor lands, a ligand already lets go of much of its hold on the metal, so its binding includes that, and its first barriers aren't those of the whole molecule. Whether a search finds such a form is partly chance, and can make similar precursors' binding differ by over 2 eV. The precursor's carbon has no sink in the model's main runs, so any that stays shuts the face, and limits the growth by assumption. A lack of deposition by the precursor alone, or a window's upper end, is therefore no sign that it's stable. In the other limit, if its carbon can also become graphite with no barrier, which may be too easy, the precursor alone still stops up to 650 °C in rev-vdW-DF2. Other residues, or fragments that don't reach bare C, can still shut the face, so that is no sign of stability either. Near or below the simulated amounts of O*, DFT's layers rebuild the face or react, so their saturation is unsure, and a real face may go on reacting.", "rev-vdW-DF2": 0.0, "r²SCAN+rVV10": 0.0, "optB88-vdW": 0.0, "RPBE": 0.0}, {"member": "NiSi₂(111)", "note": "Any metal from the precursor by itself grows at this compound face's rates, though it would soon cover the face, so such growth may be false. The precursor's carbon has no sink in the model's main runs, so any that stays shuts the face, and limits the growth by assumption. A lack of deposition by the precursor alone, or a window's upper end, is therefore no sign that it's stable. In the other limit, if its carbon can also become graphite with no barrier, which may be too easy, the precursor alone still stops up to 650 °C in rev-vdW-DF2. Other residues, or fragments that don't reach bare C, can still shut the face, so that is no sign of stability either. Near or below the simulated amounts of O*, DFT's layers rebuild the face or react, so their saturation is unsure, and a real face may go on reacting.", "rev-vdW-DF2": 0.0, "r²SCAN+rVV10": 0.0, "optB88-vdW": 0.0, "RPBE": 0.0}, {"member": "δ-Ni₂Si(100)", "note": "Any metal from the precursor by itself grows at this compound face's rates, though it would soon cover the face, so such growth may be false. The precursor's carbon has no sink in the model's main runs, so any that stays shuts the face, and limits the growth by assumption. A lack of deposition by the precursor alone, or a window's upper end, is therefore no sign that it's stable. In the other limit, if its carbon can also become graphite with no barrier, which may be too easy, the precursor alone first goes on depositing at 425 °C in rev-vdW-DF2. Only bare C atoms and chains become graphite, so any other fragments can jam the face, and delay that by over 100 K. Near or below the simulated amounts of Si*, DFT's layers rebuild the face or react, so their saturation is unsure, and a real face may go on reacting.", "rev-vdW-DF2": 0.0, "r²SCAN+rVV10": 0.0, "optB88-vdW": 0.0, "RPBE": 0.0}], "agreement": {"margin": 25.0, "all methods but RPBE": {"on_each_member's_sign": {"agree": 0, "disagree": 0, "too_close_to_tell": 5}, "on_each_pair's_order": {"agree": 0, "disagree": 0, "too_close_to_tell": 10}}, "all methods": {"on_each_member's_sign": {"agree": 0, "disagree": 0, "too_close_to_tell": 5}, "on_each_pair's_order": {"agree": 0, "disagree": 0, "too_close_to_tell": 10}}, "r²SCAN+rVV10 against rev-vdW-DF2": {"on_each_member's_sign": {"agree": 0, "disagree": 0, "too_close_to_tell": 5}, "on_each_pair's_order": {"agree": 0, "disagree": 0, "too_close_to_tell": 10}, "mean_difference": 0.0, "mean_absolute_difference_as_percent_of_the_mean_size": null, "mean_absolute_difference_in_changes_between_members_as_percent_of_their_mean_size": null}, "optB88-vdW against rev-vdW-DF2": {"on_each_member's_sign": {"agree": 0, "disagree": 0, "too_close_to_tell": 5}, "on_each_pair's_order": {"agree": 0, "disagree": 0, "too_close_to_tell": 10}, "mean_difference": 0.0, "mean_absolute_difference_as_percent_of_the_mean_size": null, "mean_absolute_difference_in_changes_between_members_as_percent_of_their_mean_size": null}, "RPBE against rev-vdW-DF2": {"on_each_member's_sign": {"agree": 0, "disagree": 0, "too_close_to_tell": 5}, "on_each_pair's_order": {"agree": 0, "disagree": 0, "too_close_to_tell": 10}, "mean_difference": 0.0, "mean_absolute_difference_as_percent_of_the_mean_size": null, "mean_absolute_difference_in_changes_between_members_as_percent_of_their_mean_size": null}}}]}